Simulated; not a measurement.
{"material": "P4₂/mnm GeO₂(100) on P6₃/mmc WSe₂(0001)", "family": "junctions of semiconductors and insulators", "design": {"substrate": "WSe2", "film": "GeO2", "fit": 1}, "method": "One abrupt interface between two stoichiometric slabs in vacuum, at 0 K, with the film strained to the substrate. Indices are on the axes of each space group's standard setting. Each crystal was relaxed beforehand in r²SCAN+rVV10 in VASP. The learned potential PET-MAD ranked its faces and endings, and with D3 chose the arrangement, and but for magnetic metals and some other magnets set the film's thinning and inner displacements and each slab's far face, which DFT holds as they are. r²SCAN+rVV10 in our DFT code (PAW, 480 eV, dipole correction) relaxed up to 6 Å on each side of the interface, and the same atoms of each slab alone, for up to three pairs of endings. The values are those of the pair with the highest work of separation less the cost of its two cuts, which is the potential's less what the bare slabs gain in DFT. Band edges are those of the unstrained bulk crystals in HSE06, plus any spin–orbit shift from r²SCAN in VASP, lined up by the atoms' potentials in each slab's middle, and followed to the interface along any field there.", "check_against_measurements": {"summary": "The valence offsets were compared with published measurements on 103 pairs, whatever face was measured, and the conduction offsets on 40, many of them derived from measured gaps. They were 0.91 and 0.93 eV off (root mean square). Half of the valence offsets were within 0.38 eV, but 19 missed by over 1 eV, and the worst by 3.9 eV. Sorted afterwards, those with a face that is said to be made neutral by a partly filled plane, or with a warning of a field, did no better than predicting no change, and those with a gap of over 6 eV were about 1.2 eV off. The work and the dipole are unchecked. About a fifth of the library was added after this comparison: most of its magnets, ordered alloys and semimetals, every crystal of over 24 atoms, and those with Pr, Nd or a noble gas.", "properties": {"valence offset": {"bar": "missed, with a mean error in a change of 0.92 eV, against a bar of 0.35 and 1.76 for predicting no change", "least_change_taken_as_resolved": "0.95 eV"}, "conduction offset": {"bar": "missed, with a mean error in a change of 0.70 eV, against a bar of 0.35 and 1.42 for predicting no change", "least_change_taken_as_resolved": "0.95 eV"}}}, "warnings": ["Nothing tests how far the two crystals would react in time, or whether this interface could be grown. Other faces, endings or oxygen contents can give very different values."], "caution": "Some of these results are doubtful; see the notes after them.", "substrate": {"formula": "WSe2", "space_group": "P6_3/mmc", "lattice_lengths_A": [3.299, 3.299, 13.083], "face": "(0001)", "cells_in_the_ending": 1, "outer_planes_before_relaxing": "Se, W at 1.7 Å", "on_the_relaxed_bare_face": "each element's outermost atom lies at a depth of 0.0 Å for Se and 1.7 Å for W", "hse06_gap_eV": 1.42, "r2scan_rvv10_gap_without_spin_orbit_coupling_eV": 1.12, "spin_orbit_coupling_included": true, "bare_ionisation_energy_eV": 5.12, "bare_electron_affinity_eV": 3.7}, "film": {"formula": "GeO2", "space_group": "P4_2/mnm", "lattice_lengths_A": [4.4, 4.4, 2.875], "face": "(100)", "cells_in_the_ending": 1, "outer_planes_before_relaxing": "O, Ge at 0.9 Å, O at 1.7 Å, O at 2.2 Å", "on_the_relaxed_bare_face": "each element's outermost atom lies at a depth of 0.0 Å for O and 1.0 Å for Ge", "note": "The lattice lengths are the unstrained crystal's, and the bare levels the strained film's.", "hse06_gap_eV": 3.75, "r2scan_rvv10_gap_without_spin_orbit_coupling_eV": 2.51, "spin_orbit_coupling_included": true, "bare_ionisation_energy_eV": 9.66, "bare_electron_affinity_eV": 5.91}, "fit": "6 cells of GeO₂(100) on 8 of WSe₂(0001), with [001] along [1-100], in 75.4 Å² and 240 atoms; the film is strained by +0.0% and −0.6% in the plane and +0.3% along its normal", "values": {"valence_offset_eV": -3.98, "conduction_offset_eV": -1.65, "work_of_separation_J_per_m2": 0.32, "shortest_distance_across_A": 3.13, "interface_dipole_eV": 0.56, "alignment": "a broken gap (type III), with the lower conduction edge in GeO₂ and the higher valence edge in WSe₂"}, "standard_errors": {"valence_offset_eV": 0.2, "conduction_offset_eV": 0.2, "interface_dipole_eV": 0.2}, "definitions": {"valence_offset_eV": "The film's valence edge less the substrate's.", "conduction_offset_eV": "The film's conduction edge less the substrate's.", "work_of_separation_J_per_m2": "The energy to part the interface into two relaxed slabs, with the film still strained.", "shortest_distance_across_A": "The shortest distance between an atom of the substrate and one of the film.", "interface_dipole_eV": "How far joining raises the film's levels against the substrate's, from where a common vacuum level puts them.", "standard_errors": "Rough allowances for tied endings, a field in a slab, charge in r²SCAN's bands or a semimetal's gap on the k-mesh. They aren't statistical, and leave out the method's own error."}, "search": ["the learned potential PET-MAD, with D3's dispersion, relaxed 32 placings, and has a work of separation of 0.39 J/m² for this one", "WSe₂ ends, before relaxing and in one cell of its face, in Se, W at 1.7 Å", "GeO₂ ends, before relaxing and in one cell of its face, in O, Ge at 0.9 Å, O at 1.7 Å, O at 2.2 Å"], "other_endings": [], "bonding": "shortest distance across 3.13 Å (O–Se, the film's atom first); contacts within 1.17 times their covalent radii and 0.7 Å of both atoms' shortest: none", "structure": {"cell_A": [[0.0, 5.715, 0.0], [-13.197, 0.0, 0.0], [0.0, 0.0, 57.6]], "symbols": "Se W Se Se W Se Se W Se Se W Se Se W Se Se W Se Se W Se Se W Se Se W Se Se W Se Se W Se Se W Se Se W Se Se W Se Se W Se Se W Se Se W Se Se W Se Se W Se Se W Se Se W Se Se W Se Se W Se Se W Se Se W Se Se W Se Se W Se Se W Se Se W Se Se W Se Se W Se Se W Se O Ge O O Ge O O Ge O O Ge O O Ge O O Ge O O Ge O O Ge O O Ge O O Ge O O Ge O O Ge O O Ge O O Ge O O Ge O O Ge O O Ge O O Ge O O Ge O O Ge O O Ge O O Ge O O Ge O O Ge O O Ge O O Ge O O Ge O O Ge O O Ge O O Ge O O Ge O O Ge O O Ge O O Ge O O Ge O O Ge O O Ge O O Ge O O Ge O O Ge O O Ge O O Ge O O Ge O O Ge O O Ge O O Ge O O Ge O O Ge O", "substrate_atoms": 96, "positions_from_the_learned_potential_A": [[-8.24, 0.95, 7.16], [-9.89, 1.9, 8.82], [-8.24, 0.95, 10.48], [-9.9, 1.9, 13.8], [-8.25, 0.95, 15.46], [-9.9, 1.9, 17.13], [-8.25, 0.95, 20.34], [-9.9, 1.9, 22.01], [-8.25, 0.95, 23.67], [-9.89, 5.71, 26.88], [-8.25, 4.76, 28.53], [-9.89, 5.71, 30.18], [-9.89, 3.8, 7.16], [-11.54, 4.76, 8.82], [-9.89, 3.8, 10.48], [-11.55, 4.76, 13.8], [-9.9, 3.81, 15.46], [-11.55, 4.76, 17.13], [-9.9, 3.81, 20.34], [-11.55, 4.76, 22.01], [-9.9, 3.81, 23.67], [-11.54, 2.85, 26.88], [-9.89, 1.91, 28.53], [-11.54, 2.86, 30.2], [-4.94, 0.95, 7.16], [-6.59, 1.9, 8.82], [-4.95, 0.95, 10.48], [-6.6, 1.9, 13.8], [-4.95, 0.95, 15.46], [-6.6, 1.9, 17.13], [-4.95, 0.95, 20.34], [-6.6, 1.9, 22.01], [-4.95, 0.95, 23.67], [-6.6, 5.71, 26.88], [-4.95, 4.76, 28.53], [-6.6, 5.71, 30.19], [-6.59, 3.8, 7.16], [-8.24, 4.76, 8.82], [-6.59, 3.8, 10.48], [-8.25, 4.76, 13.8], [-6.6, 3.81, 15.46], [-8.25, 4.76, 17.13], [-6.6, 3.81, 20.34], [-8.25, 4.76, 22.01], [-6.6, 3.81, 23.67], [-8.24, 2.85, 26.88], [-6.6, 1.9, 28.53], [-8.24, 2.86, 30.2], [-1.64, 0.95, 7.16], [-3.3, 1.9, 8.82], [-1.65, 0.95, 10.48], [-3.3, 1.9, 13.8], [-1.65, 0.95, 15.46], [-3.3, 1.9, 17.13], [-1.65, 0.95, 20.34], [-3.3, 1.9, 22.01], [-1.65, 0.95, 23.67], [-3.3, 5.71, 26.88], [-1.65, 4.76, 28.54], [-3.3, 5.71, 30.21], [-3.29, 3.8, 7.16], [-4.95, 4.76, 8.82], [-3.3, 3.8, 10.48], [-4.95, 4.76, 13.8], [-3.3, 3.81, 15.46], [-4.95, 4.76, 17.13], [-3.3, 3.81, 20.34], [-4.95, 4.76, 22.01], [-3.3, 3.81, 23.67], [-4.95, 2.86, 26.88], [-3.3, 1.9, 28.53], [-4.94, 2.85, 30.19], [-11.54, 0.95, 7.16], [-13.19, 1.9, 8.82], [-11.54, 0.95, 10.48], [-0.0, 1.9, 13.8], [-11.55, 0.95, 15.46], [-0.0, 1.9, 17.13], [-11.55, 0.95, 20.34], [-0.0, 1.9, 22.01], [-11.55, 0.95, 23.67], [-13.19, 5.71, 26.88], [-11.54, 4.76, 28.53], [-13.19, 5.71, 30.19], [-13.19, 3.8, 7.16], [-1.65, 4.76, 8.82], [-13.19, 3.8, 10.48], [-1.65, 4.76, 13.8], [-0.0, 3.81, 15.46], [-1.65, 4.76, 17.13], [-0.0, 3.81, 20.34], [-1.65, 4.76, 22.01], [-0.0, 3.81, 23.67], [-1.65, 2.86, 26.88], [-13.2, 1.9, 28.53], [-1.65, 2.86, 30.19], [-3.62, 5.69, 50.44], [-3.1, 1.4, 49.47], [-2.02, 5.69, 48.69], [-4.3, 1.41, 48.08], [-5.22, 5.69, 47.26], [-1.68, 1.41, 46.41], [-3.88, 5.69, 45.91], [-3.02, 1.41, 45.06], [-2.18, 5.7, 44.19], [-4.38, 1.41, 43.72], [-5.22, 5.69, 42.85], [-1.67, 1.4, 41.98], [-3.87, 5.69, 41.51], [-3.02, 1.41, 40.64], [-2.18, 5.7, 39.78], [-4.38, 1.41, 39.3], [-5.22, 5.69, 38.43], [-1.67, 1.41, 37.56], [-3.88, 5.69, 37.06], [-3.02, 1.41, 36.24], [-2.1, 5.69, 35.39], [-4.21, 1.41, 34.79], [-5.29, 5.69, 34.03], [-1.4, 1.4, 33.03], [-12.42, 5.69, 50.44], [-11.9, 1.4, 49.47], [-10.82, 5.69, 48.69], [-13.1, 1.41, 48.08], [-0.82, 5.69, 47.26], [-10.48, 1.41, 46.41], [-12.68, 5.69, 45.91], [-11.82, 1.41, 45.06], [-10.98, 5.7, 44.19], [-13.18, 1.41, 43.72], [-0.82, 5.69, 42.85], [-10.47, 1.4, 41.98], [-12.67, 5.69, 41.51], [-11.82, 1.41, 40.64], [-10.98, 5.7, 39.78], [-13.18, 1.41, 39.3], [-0.82, 5.69, 38.43], [-10.47, 1.41, 37.56], [-12.68, 5.69, 37.06], [-11.81, 1.41, 36.23], [-10.9, 5.69, 35.39], [-13.02, 1.41, 34.79], [-0.89, 5.69, 34.04], [-10.2, 1.41, 33.03], [-8.02, 5.69, 50.44], [-7.5, 1.4, 49.47], [-6.42, 5.69, 48.69], [-8.7, 1.41, 48.08], [-9.62, 5.69, 47.26], [-6.08, 1.41, 46.41], [-8.28, 5.69, 45.91], [-7.42, 1.41, 45.06], [-6.58, 5.7, 44.19], [-8.78, 1.41, 43.72], [-9.62, 5.69, 42.85], [-6.07, 1.4, 41.98], [-8.27, 5.69, 41.51], [-7.42, 1.41, 40.64], [-6.58, 5.7, 39.78], [-8.78, 1.41, 39.3], [-9.62, 5.69, 38.43], [-6.07, 1.41, 37.56], [-8.28, 5.69, 37.06], [-7.41, 1.41, 36.24], [-6.5, 5.69, 35.39], [-8.61, 1.41, 34.79], [-9.69, 5.69, 34.03], [-5.8, 1.4, 33.02], [-3.62, 2.83, 50.44], [-3.1, 4.26, 49.47], [-2.02, 2.84, 48.69], [-4.3, 4.26, 48.08], [-5.22, 2.83, 47.26], [-1.68, 4.26, 46.41], [-3.88, 2.84, 45.91], [-3.02, 4.26, 45.06], [-2.18, 2.84, 44.19], [-4.38, 4.27, 43.72], [-5.22, 2.83, 42.85], [-1.67, 4.26, 41.98], [-3.87, 2.83, 41.51], [-3.02, 4.26, 40.64], [-2.18, 2.84, 39.78], [-4.38, 4.27, 39.3], [-5.22, 2.83, 38.43], [-1.67, 4.26, 37.56], [-3.88, 2.83, 37.06], [-3.02, 4.26, 36.24], [-2.11, 2.83, 35.39], [-4.21, 4.26, 34.79], [-5.28, 2.83, 34.04], [-1.4, 4.26, 33.03], [-12.42, 2.83, 50.44], [-11.9, 4.26, 49.47], [-10.82, 2.84, 48.69], [-13.1, 4.26, 48.08], [-0.82, 2.83, 47.26], [-10.48, 4.26, 46.41], [-12.68, 2.84, 45.91], [-11.82, 4.26, 45.06], [-10.98, 2.84, 44.19], [-13.18, 4.27, 43.72], [-0.82, 2.83, 42.85], [-10.47, 4.26, 41.98], [-12.67, 2.83, 41.51], [-11.82, 4.26, 40.64], [-10.98, 2.84, 39.78], [-13.18, 4.27, 39.3], [-0.82, 2.83, 38.43], [-10.47, 4.26, 37.56], [-12.68, 2.84, 37.06], [-11.81, 4.26, 36.23], [-10.9, 2.84, 35.39], [-13.01, 4.26, 34.79], [-0.89, 2.83, 34.03], [-10.2, 4.26, 33.02], [-8.02, 2.83, 50.44], [-7.5, 4.26, 49.47], [-6.42, 2.84, 48.69], [-8.7, 4.26, 48.08], [-9.62, 2.83, 47.26], [-6.08, 4.26, 46.41], [-8.28, 2.84, 45.91], [-7.42, 4.26, 45.06], [-6.58, 2.84, 44.19], [-8.78, 4.27, 43.72], [-9.62, 2.83, 42.85], [-6.07, 4.26, 41.98], [-8.27, 2.83, 41.51], [-7.42, 4.26, 40.64], [-6.58, 2.84, 39.78], [-8.78, 4.27, 39.3], [-9.62, 2.83, 38.43], [-6.07, 4.26, 37.56], [-8.27, 2.83, 37.06], [-7.41, 4.26, 36.24], [-6.5, 2.83, 35.39], [-8.62, 4.26, 34.79], [-9.69, 2.83, 34.04], [-5.8, 4.26, 33.03]], "relaxed_positions_A": [[-8.24, 0.95, 7.16], [-9.89, 1.9, 8.82], [-8.24, 0.95, 10.48], [-9.9, 1.9, 13.8], [-8.25, 0.95, 15.46], [-9.9, 1.9, 17.13], [-8.25, 0.95, 20.34], [-9.9, 1.9, 22.01], [-8.25, 0.95, 23.67], [-9.9, 5.7, 26.99], [-8.24, 4.75, 28.65], [-9.89, 5.7, 30.3], [-9.89, 3.8, 7.16], [-11.54, 4.76, 8.82], [-9.89, 3.8, 10.48], [-11.55, 4.76, 13.8], [-9.9, 3.81, 15.46], [-11.55, 4.76, 17.13], [-9.9, 3.81, 20.34], [-11.55, 4.76, 22.01], [-9.9, 3.81, 23.67], [-11.55, 2.84, 26.99], [-9.9, 1.9, 28.65], [-11.55, 2.85, 30.32], [-4.94, 0.95, 7.16], [-6.59, 1.9, 8.82], [-4.95, 0.95, 10.48], [-6.6, 1.9, 13.8], [-4.95, 0.95, 15.46], [-6.6, 1.9, 17.13], [-4.95, 0.95, 20.34], [-6.6, 1.9, 22.01], [-4.95, 0.95, 23.67], [-6.6, 5.7, 26.99], [-4.95, 4.75, 28.65], [-6.6, 5.7, 30.31], [-6.59, 3.8, 7.16], [-8.24, 4.76, 8.82], [-6.59, 3.8, 10.48], [-8.25, 4.76, 13.8], [-6.6, 3.81, 15.46], [-8.25, 4.76, 17.13], [-6.6, 3.81, 20.34], [-8.25, 4.76, 22.01], [-6.6, 3.81, 23.67], [-8.25, 2.84, 26.99], [-6.6, 1.89, 28.65], [-8.25, 2.85, 30.33], [-1.64, 0.95, 7.16], [-3.3, 1.9, 8.82], [-1.65, 0.95, 10.48], [-3.3, 1.9, 13.8], [-1.65, 0.95, 15.46], [-3.3, 1.9, 17.13], [-1.65, 0.95, 20.34], [-3.3, 1.9, 22.01], [-1.65, 0.95, 23.67], [-3.3, 5.7, 26.99], [-1.65, 4.75, 28.65], [-3.3, 5.7, 30.33], [-3.29, 3.8, 7.16], [-4.95, 4.76, 8.82], [-3.3, 3.8, 10.48], [-4.95, 4.76, 13.8], [-3.3, 3.81, 15.46], [-4.95, 4.76, 17.13], [-3.3, 3.81, 20.34], [-4.95, 4.76, 22.01], [-3.3, 3.81, 23.67], [-4.95, 2.85, 26.99], [-3.3, 1.89, 28.65], [-4.94, 2.85, 30.31], [-11.54, 0.95, 7.16], [-13.19, 1.9, 8.82], [-11.54, 0.95, 10.48], [0.0, 1.9, 13.8], [-11.55, 0.95, 15.46], [0.0, 1.9, 17.13], [-11.55, 0.95, 20.34], [0.0, 1.9, 22.01], [-11.55, 0.95, 23.67], [-13.2, 5.7, 26.99], [-11.55, 4.75, 28.65], [-13.19, 5.7, 30.32], [-13.19, 3.8, 7.16], [-1.65, 4.76, 8.82], [-13.19, 3.8, 10.48], [-1.65, 4.76, 13.8], [0.0, 3.81, 15.46], [-1.65, 4.76, 17.13], [0.0, 3.81, 20.34], [-1.65, 4.76, 22.01], [0.0, 3.81, 23.67], [-1.65, 2.85, 26.99], [-13.19, 1.89, 28.65], [-1.65, 2.85, 30.3], [-3.61, 5.7, 50.46], [-3.09, 1.41, 49.49], [-2.01, 5.7, 48.72], [-4.29, 1.41, 48.1], [-5.21, 5.7, 47.29], [-1.67, 1.41, 46.44], [-3.87, 5.7, 45.93], [-3.01, 1.41, 45.08], [-2.17, 5.7, 44.21], [-4.37, 1.41, 43.74], [-5.21, 5.7, 42.87], [-1.66, 1.41, 42.0], [-3.86, 5.69, 41.53], [-3.01, 1.41, 40.66], [-2.17, 5.7, 39.8], [-4.37, 1.41, 39.32], [-5.21, 5.7, 38.46], [-1.67, 1.41, 37.6], [-3.87, 5.69, 37.09], [-3.01, 1.41, 36.25], [-2.09, 5.69, 35.44], [-4.21, 1.4, 34.81], [-5.29, 5.69, 34.04], [-1.43, 1.41, 33.08], [-12.41, 5.7, 50.46], [-11.88, 1.41, 49.49], [-10.81, 5.7, 48.72], [-13.09, 1.41, 48.1], [-0.81, 5.7, 47.29], [-10.46, 1.41, 46.44], [-12.66, 5.7, 45.93], [-11.81, 1.41, 45.08], [-10.97, 5.7, 44.21], [-13.16, 1.41, 43.74], [-0.81, 5.7, 42.87], [-10.46, 1.41, 42.0], [-12.66, 5.69, 41.53], [-11.81, 1.41, 40.66], [-10.97, 5.7, 39.8], [-13.16, 1.41, 39.32], [-0.81, 5.7, 38.46], [-10.47, 1.41, 37.6], [-12.67, 5.7, 37.09], [-11.81, 1.41, 36.25], [-10.89, 5.7, 35.43], [-13.01, 1.4, 34.82], [-0.89, 5.69, 34.05], [-10.22, 1.41, 33.08], [-8.01, 5.7, 50.46], [-7.49, 1.41, 49.49], [-6.41, 5.7, 48.72], [-8.69, 1.41, 48.1], [-9.61, 5.7, 47.29], [-6.07, 1.41, 46.44], [-8.26, 5.7, 45.93], [-7.41, 1.41, 45.08], [-6.57, 5.7, 44.21], [-8.77, 1.41, 43.74], [-9.61, 5.7, 42.87], [-6.06, 1.41, 42.0], [-8.26, 5.69, 41.53], [-7.41, 1.41, 40.66], [-6.57, 5.7, 39.8], [-8.77, 1.41, 39.32], [-9.61, 5.7, 38.46], [-6.07, 1.41, 37.6], [-8.27, 5.69, 37.1], [-7.41, 1.41, 36.25], [-6.49, 5.69, 35.43], [-8.6, 1.41, 34.81], [-9.69, 5.7, 34.05], [-5.83, 1.41, 33.08], [-3.61, 2.84, 50.46], [-3.09, 4.27, 49.49], [-2.01, 2.84, 48.72], [-4.29, 4.27, 48.1], [-5.21, 2.84, 47.29], [-1.67, 4.27, 46.44], [-3.87, 2.84, 45.93], [-3.01, 4.27, 45.08], [-2.17, 2.84, 44.21], [-4.37, 4.27, 43.74], [-5.21, 2.84, 42.87], [-1.66, 4.27, 42.0], [-3.86, 2.84, 41.53], [-3.01, 4.27, 40.66], [-2.17, 2.84, 39.8], [-4.37, 4.27, 39.32], [-5.21, 2.84, 38.46], [-1.67, 4.27, 37.6], [-3.87, 2.83, 37.1], [-3.01, 4.26, 36.25], [-2.08, 2.83, 35.44], [-4.21, 4.27, 34.82], [-5.29, 2.84, 34.05], [-1.43, 4.26, 33.08], [-12.41, 2.84, 50.46], [-11.88, 4.27, 49.49], [-10.81, 2.84, 48.72], [-13.09, 4.27, 48.1], [-0.81, 2.84, 47.29], [-10.46, 4.27, 46.44], [-12.66, 2.84, 45.93], [-11.81, 4.27, 45.08], [-10.97, 2.84, 44.21], [-13.16, 4.27, 43.74], [-0.81, 2.84, 42.87], [-10.46, 4.27, 42.0], [-12.66, 2.84, 41.53], [-11.81, 4.27, 40.66], [-10.97, 2.84, 39.8], [-13.16, 4.27, 39.32], [-0.81, 2.84, 38.46], [-10.46, 4.27, 37.6], [-12.67, 2.84, 37.09], [-11.81, 4.27, 36.25], [-10.88, 2.84, 35.44], [-13.01, 4.26, 34.82], [-0.89, 2.84, 34.05], [-10.22, 4.27, 33.08], [-8.01, 2.84, 50.46], [-7.49, 4.27, 49.49], [-6.41, 2.84, 48.72], [-8.69, 4.27, 48.1], [-9.61, 2.84, 47.29], [-6.07, 4.27, 46.44], [-8.26, 2.84, 45.93], [-7.41, 4.27, 45.08], [-6.57, 2.84, 44.21], [-8.77, 4.27, 43.74], [-9.61, 2.84, 42.87], [-6.06, 4.27, 42.0], [-8.26, 2.84, 41.53], [-7.41, 4.27, 40.66], [-6.57, 2.84, 39.8], [-8.77, 4.27, 39.32], [-9.61, 2.84, 38.46], [-6.07, 4.27, 37.6], [-8.27, 2.83, 37.09], [-7.41, 4.26, 36.25], [-6.49, 2.83, 35.43], [-8.6, 4.27, 34.81], [-9.68, 2.84, 34.05], [-5.84, 4.26, 33.07]], "largest_force_eV_per_A": 0.177}, "notes_on_the_results": {"warnings": ["In r²SCAN's narrower gaps the two crystals' bands overlap, so charge that passes between them may make the offsets too small.", "The joined cell has rearranged, moving an atom of Se in WSe₂ by 1.9 Å, and another search could end elsewhere.", "Alone, the slab of WSe₂ has rearranged, moving an atom of Se by 1.9 Å, much as in the joined cell. Its bare levels are that slab's, and the work is measured against it."]}, "run_times": ["structure search with the learned potential PET-MAD and D3 (240 atoms): 891 s on 16 vCPUs (AMD EPYC).", "r²SCAN+rVV10 potentials and edges of a bulk crystal in our DFT code, 2 runs (6 atoms): 4 to 6 s each on 16 vCPUs (AMD EPYC).", "HSE06 band edges of a bulk crystal in our DFT code, 2 runs (6 atoms): 5 to 15 s each on 16 vCPUs (AMD EPYC).", "r²SCAN+rVV10 relaxation of a slab in our DFT code, 3 runs (96 to 240 atoms): 136 to 2,832 s each on 16 vCPUs (AMD EPYC).", "r²SCAN+rVV10 single point of a slab in our DFT code, 3 runs (96 to 240 atoms): 78 to 520 s each on 16 vCPUs (AMD EPYC)."]}